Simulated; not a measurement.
{"property": "binding of a point defect to a dislocation", "host": "Cu", "host_structure": "fcc", "dislocation": "1/2⟨110⟩ edge dislocation", "burgers_vector": "1/2⟨110⟩, 2.52 Å long", "line": "⟨112⟩", "glide_plane": "{111}", "defect": "Pt in place of Cu", "series": ["Substitutes for Cu, and its vacancy, at the 1/2⟨110⟩ edge dislocation in Cu, by defect", "Pt in place of Cu at the dislocations of Cu, by dislocation", "Substitutional Pt at the 1/2⟨110⟩ edge dislocation in fcc elements, by host"], "definition": "The defect's energy in the perfect crystal less that at its best place found at the core, each over the same cell without it, so that a positive value means attraction. The defect is defined by the atoms added and removed, and may take any shape.", "cell": "A periodic cell of 744 atoms, 8.7 Å long along the line, has two straight dislocations of opposite sign. Each lies 22 Å from the nearest other, and the cell was strained to cancel its mean normal stresses across the line, which leaves shear stresses of up to 0.7 GPa. Like dislocations repeat every 39 Å on a glide plane, which makes a split or spread core narrower than a lone one. One dislocation takes the defect.", "method": "Plane-wave PAW DFT in our DFT code, at 0 K, with no vibrations or spin–orbit coupling. Every run has a cutoff of 330 eV (the middle of its fade, and below the program's default for many elements), with our DFT code's larger frozen core for Cu, and Gaussian smearing of 0.25 eV. PBEsol relaxed the structures, at its own lattice. The values in r²SCAN and RPBE are single points on those, scaled to each one's own volume. Each supercell's energy follows our DFT code's search for lower electronic states, magnetic ones included. The reference is a perfect supercell of 288 atoms with the same length along the line. Forces are under 0.02 eV/Å, with the atoms over 10 Å across the line from the defect held, on a 1×1×2 k-mesh that is shifted by a quarter step. Half-shifted meshes of 2×2×7 and 3×3×7 in the two cells, run from the same moments with no new search, change PBEsol's binding by -0.06 eV, which is added to each method's value. They also decide between places within 0.08 eV.", "search": "At the core the learned potential PET-MAD made 47 relaxations, from unlike sites and from random leaps. DFT relaxed 6 structures: the lowest of those and some sites picked for their strain or bonding. The perfect crystal was searched likewise, with 1 in DFT.", "known_errors": "This kind of calculation narrowly missed its check against measurements. r²SCAN gave 9 of 13 bindings within a factor of 1.5 (median error 18%), while H in Al, N in Fe, O in Ta and Ag in Al were 36 to 70% too weak. Differences between like cases had 13 of 16 signs right, but a median error of 53%, where 50% was allowed. That covers only the hosts Al, Fe, Ni, Cu, Ag, Ta and W. In a test with embedded-atom potentials, this cell bound a vacancy 16% more strongly in Al and 26% more strongly in Cu than a cell over twice as wide. In 5 DFT repeats, a line at least half as long again changed the binding by 0.015 eV (3%) on average. In 11 random cases, a search twice as wide and from another seed changed none by over 0.03 eV (3%). On nine bindings in Al, Cu, Mo and W, eight of them in smaller cells, r²SCAN in VASP differed by 0.012 eV (2%) on average, and by at most 0.035 eV (9%). On 27 in Al, Nb and Ta it differed by 0.029 eV (4%) on average, and most for Fe, whose moments differed too: by 0.12 eV (14%) in Ta, and by 0.23 eV in Nb, where our DFT code found no binding. In 58 tests of r²SCAN, PBEsol and RPBE on small cells, these settings gave forces within 0.5% of those at 600 eV with the default cores.", "binding_energy_eV": {"PBEsol": 0.15, "r²SCAN": 0.15, "RPBE": 0.08}, "agreement": "All find attraction. They span 0.07 eV, or 55% of their mean size.", "by_place": {"about": "PBEsol's binding at each unlike place that it relaxed, on the relaxations' mesh, plus the finer meshes' change of the best place's binding. So the other rows can be 0.1 eV off.", "columns": ["x from the core's middle (Å)", "y", "the clean site's volume (% over the crystal's)", "nearest atoms", "binding (eV)"], "rows": [[4.1, 1.3, 5.9, "13 Cu at 2.51–2.95 Å", 0.15], [-4.0, 1.3, 5.8, "13 Cu at 2.51–2.98 Å", 0.14], [2.8, 1.3, 5.2, "13 Cu at 2.51–3.10 Å", 0.13], [15.9, -0.4, 0.0, "12 Cu at 2.56–2.57 Å", 0.0, "between the dislocations"], [-4.8, -2.9, -2.6, "12 Cu at 2.50–2.59 Å", -0.15], [4.8, -0.8, -2.5, "12 Cu at 2.47–3.08 Å", -0.18]]}, "structures_in_PBEsol": {"about": "Of the main states. Atoms are given in Å from the guest, with z along the line, and at the core y normal to {111}. The crystal's nearest neighbours are 2.52 Å apart. A Löwdin charge depends on its basis, and suits only a comparison of the two places.", "clean_core": {"atoms_unlike_the_crystal's_by_common_neighbour_analysis_in_4.36_ang_of_line": {"bcc": 2, "hcp": 10, "other": 8}}, "at_the_core": {"ang_from_the_core's_middle": 4.3, "side": "away from the extra half-plane (stretched)", "clean_site's_Voronoi_volume_percent_over_the_crystal's": 5.9, "nearest_atoms": "13 Cu at 2.51–2.95 Å", "ang_off_its_site": 0.02, "host_atoms_that_moved_over_0.3_bonds": 0, "Lowdin_charge_e": -0.26, "moment_added_to_the_cell_muB": 0.0, "atoms": ["Pt 0.00 0.00 0.00", "Cu -0.50 -2.17 -1.16", "Cu 0.73 -2.14 1.15", "Cu 1.32 2.10 0.60", "Cu -1.41 2.05 0.64", "Cu 1.39 0.03 2.16", "Cu -1.38 -0.01 -2.18", "Cu -0.04 2.05 -1.60", "Cu -1.40 0.01 2.25", "Cu 1.39 0.05 -2.26", "Cu 2.72 0.10 -0.09", "Cu -2.73 0.01 0.05", "Cu -1.66 -2.08 0.98", "Cu 1.90 -2.03 -0.99", "Cu -0.04 2.03 2.78", "Cu -2.71 2.02 -1.56", "Cu 2.61 2.12 -1.61", "Cu -2.88 -2.07 -1.25"]}, "in_the_perfect_crystal": {"nearest_atoms": "12 Cu at 2.56–2.57 Å", "ang_off_its_site": 0.0, "host_atoms_that_moved_over_0.3_bonds": 0, "Lowdin_charge_e": -0.26, "moment_added_to_the_cell_muB": 0.0, "atoms": ["Pt 0.00 0.00 0.00", "Cu -1.29 0.00 -2.22", "Cu 1.29 0.00 2.22", "Cu 1.28 0.00 -2.22", "Cu -1.28 0.00 2.22", "Cu 0.00 2.09 -1.48", "Cu 0.00 -2.09 1.48", "Cu -1.28 -2.10 -0.74", "Cu 1.28 2.10 0.74", "Cu 1.28 -2.10 -0.74", "Cu -1.28 2.10 0.74", "Cu -2.57 0.00 0.00", "Cu 2.57 0.00 0.00", "Cu 0.00 2.07 2.91", "Cu 0.00 -2.07 -2.91", "Cu -2.53 -2.06 1.46", "Cu -2.53 2.06 -1.46", "Cu 2.53 2.06 -1.46", "Cu 2.53 -2.06 1.46"]}}, "run_times": ["PBEsol relaxation of the host alone in the dipole's cell, with a search for lower electronic states, in our DFT code (744 atoms): 177 s on one H200.", "a search of a defect's sites and shapes, with the learned potential PET-MAD, 2 runs (288 to 744 atoms): 82 to 131 s each on 16 vCPUs (Intel Xeon).", "PBEsol relaxation of the defect in the dipole's cell, with a search for lower electronic states, in our DFT code, 4 runs (744 atoms): 164 to 175 s each on one H200.", "PBEsol relaxation of the defect in the dipole's cell, with a search for lower electronic states, in our DFT code, 2 runs (744 atoms): 174 to 177 s each on one H100.", "PBEsol single point of the host alone in the dipole's cell, on a finer mesh, in our DFT code (744 atoms): 81 s on one H200.", "PBEsol single point of the defect in the dipole's cell, on a finer mesh, in our DFT code, 3 runs (744 atoms): 99 to 103 s each on one H200.", "r²SCAN single point of the defect in the dipole's cell, with a search for lower electronic states, in our DFT code (744 atoms): 270 s on one H200.", "r²SCAN single point of the host alone in the dipole's cell, with a search for lower electronic states, in our DFT code (744 atoms): 252 s on one H200.", "RPBE single point of the defect in the dipole's cell, with a search for lower electronic states, in our DFT code (744 atoms): 159 s on one H200.", "RPBE single point of the host alone in the dipole's cell, with a search for lower electronic states, in our DFT code (744 atoms): 149 s on one H200.", "PBEsol relaxation of the host alone in the perfect supercell, with a search for lower electronic states, in our DFT code (288 atoms): 675 s on 16 vCPUs (AMD EPYC).", "PBEsol relaxation of the defect in the perfect supercell, with a search for lower electronic states, in our DFT code (288 atoms): 1,167 s on 16 vCPUs (AMD EPYC).", "PBEsol single point of the host alone in the perfect supercell, on a finer mesh, in our DFT code (288 atoms): 26 s on one H200.", "PBEsol single point of the defect in the perfect supercell, on a finer mesh, in our DFT code (288 atoms): 26 s on one H200.", "r²SCAN single point of the defect in the perfect supercell, with a search for lower electronic states, in our DFT code (288 atoms): 1,625 s on 16 vCPUs (AMD EPYC).", "r²SCAN single point of the host alone in the perfect supercell, with a search for lower electronic states, in our DFT code (288 atoms): 1,146 s on 16 vCPUs (AMD EPYC).", "RPBE single point of the defect in the perfect supercell, with a search for lower electronic states, in our DFT code (288 atoms): 773 s on 16 vCPUs (AMD EPYC).", "RPBE single point of the host alone in the perfect supercell, with a search for lower electronic states, in our DFT code (288 atoms): 707 s on 16 vCPUs (AMD EPYC)."]}